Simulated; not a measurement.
{"film": "amorphous In–Ga–Zn oxide (In:Ga:Zn = 4:2:3)", "defect": "an added N₂ molecule", "series": "N₂ molecules in amorphous In–Ga–Zn oxide (In:Ga:Zn = 4:2:3), from site to site", "method": "Plane-wave PAW DFT in our DFT code, at the one k-point (¼, ¼, ¼) and at the film's own fixed lattice. r²SCAN found the structures, with the middle of a smooth cutoff at 330 eV in the searches and then at 540 eV. HSE06, DD-PBE0 and HISS are single points at those structures, at 510 eV. DD-PBE0 has 1/ε∞ = 0.267 of exact exchange, by the film's calculated ε∞, and HISS is a double range-separated hybrid. An even number of electrons was relaxed without spin, and then tested for a lower magnetic state in r²SCAN, but not in the hybrids. \"HSE06, relaxed\" is no single point, but has each structure converged again in HSE06. At each charge DFT relaxed starting structures about the site. Where a first round of those gave a form of the wanted sort, with an even number of electrons, a learned potential proposed more. The lowest form of that sort was taken, which needn't be the lowest in the cell. Where hops were searched, it then settled, step by step, into any lower minimum that it reaches with its charge kept, either over less than 0.2 eV or, if that minimum is no hop away, by a way no higher than its lowest hop. The film wasn't annealed about it. Only whole, neutral N₂ was searched. The first starts lay within about 3.5 Å of the chosen O, and were followed wherever they relaxed to. No dispersion correction was added, which would lower a molecule's energy in the film. Its turning and rattling are treated as harmonic vibrations, which is crude in a wide void. A formation energy counts from the free molecule at rest. The edges are from a 2×2×2 mesh through Γ. Electrons that spread over more than a quarter of the atoms are the band's, and give no value. Atoms' charges and spins, lengths and harmonic wavenumbers are r²SCAN's, the last with all but the defect's own atoms held. A free energy adds the ideal gases, those atoms' modes and an O₂'s spin states, less the chosen O's three modes for each O of the film that those atoms include or replace, and no other change in the film's vibrations or edges. To see whether the glass itself had relaxed, each of r²SCAN's forms was undone and relaxed, which can miss a gain. A form one hop away wasn't, and may include one. It's the end of a hop that was recorded, and others may end lower. In, Ga and Zn count as bonded to O, F or N within 2.65, 2.35 and 2.5 Å, and to Cl within 0.35 more. Two anions are bonded within 2.1 Å, or 2.3 with Cl. A metal's count of O leaves out an added O₂. Its bond to O is broken or made if it passes that length by 0.15 Å on both sides. Coordinates are in Å from the middle of the defect's anions, or from the O that has most of a lone hole, as are a form's distances to the chosen site and to other forms. The film's change leaves out any atom that is added or taken out, with its bonds.", "film's_making": "The film is modelled by 6 cubic, periodic and stoichiometric cells of 168 atoms, with no surface and no hydrogen of their own. A learned potential cooled each from a melt, at 10 K/ps from 1,900 to 700 K, at no pressure. 2 more of this film's cells were dropped for beginning to crystallise. r²SCAN relaxed the cells to zero pressure, though a cube keeps a shear stress of about 1 GPa, and aged them: it put a vacancy (neutral, and +2) or a proton at each O, or a hydride beside each metal atom, relaxed, undid that and relaxed again, and kept any form that was over 0.04 eV lower with no O–O or metal–metal bond. A wider search can still find lower ones. A sputtered or ALD film isn't made so, and its structure may differ.", "known_errors": "At 30 sites of ten such defects in three compositions, r²SCAN's search was repeated with up to twice the starts and other random shakes. Of their 55 forms, 51 kept their energy within 0.05 eV. The other four differed by 0.3 to 0.5 eV (20 to 35% of r²SCAN's mean gap), two each way, so a search can miss a lower form. In cells four times as large, relaxed again in r²SCAN at the lower cutoff and with no new search, 55 formation energies moved by 0.13 eV, and 39 levels by 0.12 (root mean squares; both about 9% of that gap). Those of charged added O, of two holes and of two trapped electrons moved by up to 0.5. At the same structures, 16 r²SCAN levels differed in VASP by 0.04 eV, and 47 formation energies by 0.08 (root mean squares; 3 and 6% of that gap).", "lab_check": "No energy or level of this defect in an amorphous film was compared with a measurement, so those and their trends with composition are unchecked.", "cell": {"atoms": "In32 Ga16 Zn24 O96", "side_Å": 12.93, "film's_density_g/cm³": 6.04}, "site": "cell 2, site 95, an O that was chosen beside its cell's widest void", "cell's_gap_eV": {"r²SCAN": 1.25, "HSE06": 2.36, "DD-PBE0": 3.23, "HISS": 3.31, "HSE06, relaxed": 2.39}, "charges": [{"charge": "0", "starting_structures": "27", "it_is": "an N₂ molecule", "bonds": ["N–N at 1.096 Å"], "its_anions": [{"atom": "N", "its_metals_(and_how_many_O_each_has)": "none", "Bader_charge_e": -0.1}, {"atom": "N", "its_metals_(and_how_many_O_each_has)": "none", "Bader_charge_e": -0.03}], "from_the_chosen_site_Å": 1.57, "film's_change": {"furthest_move": "O by 0.99 Å", "move_over_0.5_Å": "1 O", "bonds_made": "1 Ga–O"}, "its_own_atoms'_wavenumbers_cm⁻¹": [2350, 274, 230, 209, 136, 117], "formation_energy_eV": {"r²SCAN": 1.92, "HSE06": 2.37, "DD-PBE0": 2.34, "HISS": 2.27, "HSE06, relaxed": 2.35}, "to_add_for_a_free_energy_eV": {"against": "1 bar of N₂", "100 °C": 0.6}}], "note_on_the_runs": "A run of rough relaxations has up to four, with the time of all and the steps of the longest.", "run_times": ["rough r²SCAN relaxations of a search, in our DFT code, 8 runs (168 to 170 atoms): 113 to 845 s each on 4 vCPUs (AMD EPYC, Intel Xeon).", "relaxations with a learned potential, and not DFT (170 atoms): 8 s on one shared H100.", "r²SCAN relaxation and single point, in our DFT code, 2 runs (168 to 170 atoms): 190 to 393 s each on 8 vCPUs (AMD EPYC, Intel Xeon).", "single points in HSE06, DD-PBE0, HISS, with the search for lower states, in our DFT code (170 atoms): 43 s on one H100.", "HSE06 relaxation and single point, in our DFT code (170 atoms): 32 s on one H100.", "r²SCAN force constants by finite differences, in our DFT code, 2 runs (168 to 170 atoms): 291 to 504 s each on 8 vCPUs (Intel Xeon).", "the molecule N₂ in each method, with its modes, in our DFT code (2 atoms): 489 s on 8 vCPUs (Intel Xeon).", "rough r²SCAN relaxations of a search, in our DFT code (168 atoms): 41 s on 8 vCPUs (AMD EPYC).", "single points in HSE06, DD-PBE0, HISS, with the search for lower states, in our DFT code (168 atoms): 38 s on one H200.", "HSE06 relaxation and single point, in our DFT code (168 atoms): 31 s on one H200.", "single points in r²SCAN, HSE06, DD-PBE0, HISS, with the search for lower states, in our DFT code (168 atoms): 125 s on one H200.", "single points in HSE06, with the search for lower states, in our DFT code (168 atoms): 36 s on one H200."]}